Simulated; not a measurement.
{"series": "Wet etching by HF₂⁻, with 3 further water molecules: MO₂(OH)–NHMO₂OH", "what_changes": "the element M", "about": "These values are gathered from the members' own records, and the series may have further members that aren't given here. A pair of members is compared in the methods that have both. The methods disagree on it if two put it in opposite orders, each by more than any stated margin, and it's otherwise too close to tell if one is within that margin. Signs are counted likewise. A percentage is null where the mean size is within the margin. Agreement between methods doesn't show that they're right.", "quantities": [{"quantity": "the free-energy barrier at 25 °C, in kJ/mol, as the largest rise from the separate reactants, their complex or an intermediate", "methods_and_checks": ["Each cluster is a free molecule, whose name gives the bond that breaks after a dash, or as atoms 1 and 2 of its SMILES, and one step's rate isn't a film's etch rate. The functionals' values are def2-TZVPD single points by PySCF 2.15.1, in SMD water unless another continuum is named, on B3LYP-D4's structures, which a learned potential proposed, and with B3LYP-D4's vibrations. Any CCSD(T) is Psi4 1.11's DLPNO, with MP2's correction to the basis limit and ωB97M-V's solvation. The separate reactants are the cluster alone, and the etchant with its waters, each at 1 mol/L but for water, which is pure. Every method's barrier is along the path whose top is the lowest found by ωB97M-V, though it may start from a minimum beside that path, and every method's highest free energy is on that same path, which needn't be the lowest by the other methods. These calculations missed their check against measurements. ωB97M-V's barriers are 13 kJ/mol (17%) off on average for molecules in water, and order 49 of 53 clearly different pairs rightly, but its differences are about as far off as the measured ones are large. Against films' etch rates it's 27 kJ/mol (30%) off for Si, Ge and their compounds, and 44 (54%) too low for metals' oxides. It orders only 24 of 35 clear pairs of films rightly, and wrongly makes nitride faster than silica in dilute HF, and Ge slower than Si in H₂O₂.", "A metal starts with at most four neighbours here, fewer than it has in many solids, and so may react far more easily than its film. Its levels include its uptake of water, which is taken to be fast, so they aren't like for like with a nonmetal's. It can take up only the case's own few waters, which it shares with any second metal, so it may still have too few."], "members": [{"member": "MoO₂(OH)–NHMoO₂OH", "note": "Binding first. Its record lists a doubt.", "ωB97M-V": 20.9, "PBE0-D3(BJ)": 25.7, "r²SCAN-D4": 23.7, "LC-ωPBE-D3(BJ)": 24.9, "ωB97M-V in C-PCM": 25.2}, {"member": "WO₂(OH)–NHWO₂OH", "note": "Binding first.", "ωB97M-V": 32.2, "PBE0-D3(BJ)": 21.9, "r²SCAN-D4": 24.4, "LC-ωPBE-D3(BJ)": 34.2, "ωB97M-V in C-PCM": 35.5}], "agreement": {"margin": 4.0, "all methods": {"on_each_member's_sign": {"agree": 2, "disagree": 0}, "on_each_pair's_order": {"agree": 0, "disagree": 0, "too_close_to_tell": 1}}, "PBE0-D3(BJ) against ωB97M-V": {"on_each_member's_sign": {"agree": 2, "disagree": 0}, "on_each_pair's_order": {"agree": 0, "disagree": 0, "too_close_to_tell": 1}, "mean_difference": -2.75, "mean_absolute_difference_as_percent_of_the_mean_size": 28.4, "mean_absolute_difference_in_changes_between_members_as_percent_of_their_mean_size": 133.6}, "r²SCAN-D4 against ωB97M-V": {"on_each_member's_sign": {"agree": 2, "disagree": 0}, "on_each_pair's_order": {"agree": 0, "disagree": 0, "too_close_to_tell": 1}, "mean_difference": -2.5, "mean_absolute_difference_as_percent_of_the_mean_size": 20.0, "mean_absolute_difference_in_changes_between_members_as_percent_of_their_mean_size": 93.8}, "LC-ωPBE-D3(BJ) against ωB97M-V": {"on_each_member's_sign": {"agree": 2, "disagree": 0}, "on_each_pair's_order": {"agree": 1, "disagree": 0}, "mean_difference": 3.0, "mean_absolute_difference_as_percent_of_the_mean_size": 11.3, "mean_absolute_difference_in_changes_between_members_as_percent_of_their_mean_size": 17.7}, "ωB97M-V in C-PCM against ωB97M-V": {"on_each_member's_sign": {"agree": 2, "disagree": 0}, "on_each_pair's_order": {"agree": 1, "disagree": 0}, "mean_difference": 3.8, "mean_absolute_difference_as_percent_of_the_mean_size": 14.3, "mean_absolute_difference_in_changes_between_members_as_percent_of_their_mean_size": 8.8}}}, {"quantity": "the path's highest free energy above the separate reactants at 25 °C, in kJ/mol", "methods_and_checks": ["Each cluster is a free molecule, whose name gives the bond that breaks after a dash, or as atoms 1 and 2 of its SMILES, and one step's rate isn't a film's etch rate. The functionals' values are def2-TZVPD single points by PySCF 2.15.1, in SMD water unless another continuum is named, on B3LYP-D4's structures, which a learned potential proposed, and with B3LYP-D4's vibrations. Any CCSD(T) is Psi4 1.11's DLPNO, with MP2's correction to the basis limit and ωB97M-V's solvation. The separate reactants are the cluster alone, and the etchant with its waters, each at 1 mol/L but for water, which is pure. Every method's barrier is along the path whose top is the lowest found by ωB97M-V, though it may start from a minimum beside that path, and every method's highest free energy is on that same path, which needn't be the lowest by the other methods. These calculations missed their check against measurements. ωB97M-V's barriers are 13 kJ/mol (17%) off on average for molecules in water, and order 49 of 53 clearly different pairs rightly, but its differences are about as far off as the measured ones are large. Against films' etch rates it's 27 kJ/mol (30%) off for Si, Ge and their compounds, and 44 (54%) too low for metals' oxides. It orders only 24 of 35 clear pairs of films rightly, and wrongly makes nitride faster than silica in dilute HF, and Ge slower than Si in H₂O₂.", "A metal starts with at most four neighbours here, fewer than it has in many solids, and so may react far more easily than its film. Its levels include its uptake of water, which is taken to be fast, so they aren't like for like with a nonmetal's. It can take up only the case's own few waters, which it shares with any second metal, so it may still have too few."], "members": [{"member": "MoO₂(OH)–NHMoO₂OH", "ωB97M-V": -3.4, "PBE0-D3(BJ)": 8.7, "r²SCAN-D4": -9.6, "LC-ωPBE-D3(BJ)": -2.1, "ωB97M-V in C-PCM": -24.2}, {"member": "WO₂(OH)–NHWO₂OH", "ωB97M-V": -28.2, "PBE0-D3(BJ)": -12.5, "r²SCAN-D4": -37.2, "LC-ωPBE-D3(BJ)": -31.5, "ωB97M-V in C-PCM": -68.0}], "agreement": {"margin": 4.0, "all methods": {"on_each_member's_sign": {"agree": 1, "disagree": 1}, "on_each_pair's_order": {"agree": 1, "disagree": 0}}, "PBE0-D3(BJ) against ωB97M-V": {"on_each_member's_sign": {"agree": 1, "disagree": 0, "too_close_to_tell": 1}, "on_each_pair's_order": {"agree": 1, "disagree": 0}, "mean_difference": 13.9, "mean_absolute_difference_as_percent_of_the_mean_size": 88.0, "mean_absolute_difference_in_changes_between_members_as_percent_of_their_mean_size": 14.5}, "r²SCAN-D4 against ωB97M-V": {"on_each_member's_sign": {"agree": 1, "disagree": 0, "too_close_to_tell": 1}, "on_each_pair's_order": {"agree": 1, "disagree": 0}, "mean_difference": -7.6, "mean_absolute_difference_as_percent_of_the_mean_size": 48.1, "mean_absolute_difference_in_changes_between_members_as_percent_of_their_mean_size": 11.3}, "LC-ωPBE-D3(BJ) against ωB97M-V": {"on_each_member's_sign": {"agree": 1, "disagree": 0, "too_close_to_tell": 1}, "on_each_pair's_order": {"agree": 1, "disagree": 0}, "mean_difference": -1.0, "mean_absolute_difference_as_percent_of_the_mean_size": 14.6, "mean_absolute_difference_in_changes_between_members_as_percent_of_their_mean_size": 18.5}, "ωB97M-V in C-PCM against ωB97M-V": {"on_each_member's_sign": {"agree": 1, "disagree": 0, "too_close_to_tell": 1}, "on_each_pair's_order": {"agree": 1, "disagree": 0}, "mean_difference": -30.3, "mean_absolute_difference_as_percent_of_the_mean_size": 191.8, "mean_absolute_difference_in_changes_between_members_as_percent_of_their_mean_size": 76.6}}}]}